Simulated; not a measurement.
{"material": "P6₂22 NbSi₂(10-10) on F-43m CdTe(110)", "family": "metals on semiconductors and insulators", "design": {"substrate": "CdTe", "film": "NbSi2", "fit": 1}, "method": "One abrupt interface between two stoichiometric slabs in vacuum, at 0 K, with the film strained to the substrate. Indices are on the axes of each space group's standard setting. Each crystal was relaxed beforehand in r²SCAN+rVV10 in VASP. The learned potential PET-MAD ranked its faces and endings, and with D3 chose the arrangement, and but for magnetic metals and some other magnets set the film's thinning and inner displacements and each slab's far face, which DFT holds as they are. r²SCAN+rVV10 in our DFT code (PAW, 480 eV, dipole correction) relaxed up to 6 Å on each side of the interface, and the same atoms of each slab alone, for up to three pairs of endings. The values are those of the pair with the highest work of separation less the cost of its two cuts, which is the potential's less what the bare slabs gain in DFT. Band edges are those of the unstrained bulk crystals in HSE06, plus any spin–orbit shift from r²SCAN in VASP, lined up by the atoms' potentials in each slab's middle, and followed to the interface along any field there.", "check_against_measurements": {"summary": "The barriers were compared with published measurements on 249 pairs, whatever face was measured and with a pair's two barriers related by its measured gap, and were 0.45 eV off for electrons and 0.53 for holes (root mean square), with the largest misses on wide gaps. Their differences between two substrates under one metal beat predicting none, though for electrons only narrowly without the gaps of over 5 eV, but those between two metals on one substrate didn't: they were 0.44 eV off against 0.38, though 70% of those measured at 0.2 eV or more had the right sign. The works were compared with those of 62 pairs, mostly from liquid drops on ceramics or glass and then raised by 28% (the median by which the solid metals' calculated surface energies exceed their liquids' measured surface tensions), and were 0.76 J/m² too high on average, most of all on nitrides, SiC and diamond, and their differences were worse than predicting none (1.04 against 0.54 J/m²). The dipole is unchecked. Where two metals' barriers were calculated to differ by 0.65 eV or more, the measured difference was typically a third of that, so a ranking of metals is the calculation's, and may not hold in real contacts. The 25 electron barriers that were calculated at 0.6 eV or less, with 1.5 eV or more for holes, were 0.5 eV too low on average. About a fifth of the library was added after this comparison: most of its magnets, ordered alloys and semimetals, every crystal of over 24 atoms, and those with Pr, Nd or a noble gas. Eleven electron barriers with those metals, seven of them Cr's, were then 0.77 eV off, or 0.43 without Cr on BN, which was 2.2 eV too low. Three more were stopped unfinished.", "properties": {"electron barrier": {"bar": "missed, with an error in a change of substrate of 0.63 eV, against a bar of 0.40 and 1.31 for predicting no change", "least_change_taken_as_resolved": "0.65 eV"}, "hole barrier": {"bar": "missed, with an error in a change of substrate of 0.80 eV, against a bar of 0.40 and 1.71 for predicting no change", "least_change_taken_as_resolved": "0.8 eV"}}, "failed": {"a barrier's change between two metals on one substrate": "an error of 0.44 eV, against a bar of 0.40 and 0.38 for predicting no change", "work of separation": "an error in a change of 1.04 J/m², against a bar of 0.45 and 0.54 for predicting no change"}}, "known_limit": "Against measurements of liquid metals on crystals with a gap, this method's works of separation did worse than predicting no change. They are those of ideal, clean faces, and can be many times the measured ones, above all on diamond, SiC and nitrides. Our DFT code often warns that a k-mesh, which is shifted off Γ, lacks the crystal's symmetry. For 107 bulk crystals with that warning, the HSE06 gaps were within 0.1 eV of VASP's. Its effect on the slabs is untested.", "warnings": ["Nothing tests how far the two crystals would react in time, or whether this interface could be grown. Other faces, endings or oxygen contents can give very different values."], "substrate": {"formula": "CdTe", "space_group": "F-43m", "lattice_lengths_A": [6.527, 6.527, 6.527], "face": "(110)", "cells_in_the_ending": 1, "outer_planes_before_relaxing": "CdTe, CdTe at 2.3 Å", "on_the_relaxed_bare_face": "each element's outermost atom lies at a depth of 0.0 Å for Te and 0.8 Å for Cd", "hse06_gap_eV": 1.29, "r2scan_rvv10_gap_without_spin_orbit_coupling_eV": 1.17, "spin_orbit_coupling_included": true, "bare_ionisation_energy_eV": 5.45, "bare_electron_affinity_eV": 4.16}, "film": {"formula": "NbSi2", "space_group": "P6_222", "lattice_lengths_A": [4.785, 4.785, 6.576], "face": "(10-10)", "cells_in_the_ending": 1, "outer_planes_before_relaxing": "Nb, Si₂ at 0.7 Å, Si at 1.3 Å, Nb₂ at 2.1 Å", "on_the_relaxed_bare_face": "each element's outermost atom lies at a depth of 0.0 Å for Nb and 0.5 Å for Si", "note": "The lattice lengths are the unstrained crystal's, and the bare levels the strained film's.", "bare_work_function_eV": 3.56}, "fit": "1 cell of NbSi₂(10-10) on 1 of CdTe(110), with [1-210] along [1-10], in 30.1 Å² and 47 atoms; the film is strained by −0.7% and −3.5% in the plane and +0.8% along its normal", "values": {"electron_barrier_eV": 0.3, "hole_barrier_eV": 0.99, "work_of_separation_J_per_m2": 1.36, "shortest_distance_across_A": 2.69, "interface_dipole_eV": -0.9}, "standard_errors": {}, "definitions": {"electron_barrier_eV": "The substrate's conduction edge less the Fermi level.", "hole_barrier_eV": "The Fermi level less the substrate's valence edge.", "work_of_separation_J_per_m2": "The energy to part the interface into two relaxed slabs, with the film still strained.", "shortest_distance_across_A": "The shortest distance between an atom of the substrate and one of the film.", "interface_dipole_eV": "How far joining raises the film's levels against the substrate's, from where a common vacuum level puts them."}, "search": ["the learned potential PET-MAD, with D3's dispersion, relaxed 30 placings of 3 pairs of endings, and has a work of separation of 1.55 J/m² for this one", "CdTe ends, before relaxing and in one cell of its face, in CdTe, CdTe at 2.3 Å", "NbSi₂ ends, before relaxing and in one cell of its face, in Nb, Si₂ at 0.7 Å, Si at 1.3 Å, Nb₂ at 2.1 Å", "NbSi₂ is chiral, and the search may have laid it in either hand"], "other_endings": ["in the same DFT with NbSi₂ ending in Si₂, Si at 0.7 Å, Nb₂ at 1.4 Å, Si at 2.2 Å, which ranks 0.34 J/m² behind: electron barrier 0.50 eV, hole barrier 0.79 eV, dipole −0.11 eV and work of separation 1.03 J/m², with a bare work function of 4.54 eV for NbSi₂ and Si–Cd nearest across (its joined cell's furthest atom, of Si, moved 0.32 Å)", "in the same DFT with NbSi₂ ending in Si₂, Nb at 0.7 Å, Si₂ at 1.3 Å, Si at 2.0 Å, which ranks 0.67 J/m² behind: electron barrier 0.64 eV, hole barrier 0.65 eV, dipole −0.04 eV and work of separation 0.92 J/m², with a bare work function of 4.76 eV for NbSi₂ and Si–Cd nearest across (its joined cell's furthest atom, of Si, moved 0.52 Å)"], "bonding": "shortest distance across 2.69 Å (Si–Cd, the film's atom first); contacts within 1.17 times their covalent radii and 0.7 Å of both atoms' shortest: Si–Cd 6.6 per nm² at 2.69–2.81 Å, Nb–Te 6.6 per nm² at 2.97–3.01 Å, Nb–Cd 3.3 per nm² at 3.15 Å", "structure": {"cell_A": [[4.615, 0.0, 0.0], [0.0, 6.527, 0.0], [0.0, 0.0, 48.0]], "symbols": "Cd Te Cd Te Cd Te Cd Te Cd Te Cd Te Cd Te Cd Te Cd Te Cd Te Si Si Si Nb Nb Si Si Si Nb Si Si Si Nb Nb Si Si Si Nb Si Si Si Nb Nb Si Si Si Nb", "substrate_atoms": 20, "positions_from_the_learned_potential_A": [[2.3, 3.73, 7.67], [4.61, 5.04, 6.86], [4.61, 6.46, 9.28], [2.3, 1.58, 9.41], [2.31, 3.26, 11.67], [0.0, 4.9, 11.67], [0.0, 6.53, 13.98], [2.31, 1.63, 13.98], [2.31, 3.26, 16.28], [0.0, 4.9, 16.28], [0.0, 0.0, 18.59], [2.31, 1.63, 18.59], [2.31, 3.26, 20.9], [0.0, 4.9, 20.9], [0.0, 0.0, 23.21], [2.31, 1.63, 23.21], [2.39, 3.3, 25.45], [0.06, 4.93, 25.56], [4.1, 5.76, 28.19], [2.32, 1.62, 27.71], [3.28, 3.89, 41.14], [1.29, 0.02, 41.14], [4.59, 1.95, 40.64], [1.08, 4.16, 39.93], [3.49, 6.26, 39.92], [2.28, 1.95, 39.33], [1.2, 6.29, 38.5], [3.36, 4.13, 38.5], [4.59, 1.95, 37.86], [1.17, 4.11, 37.22], [3.4, 6.31, 37.21], [2.28, 1.95, 36.57], [3.43, 4.14, 35.79], [1.13, 6.28, 35.79], [4.59, 1.95, 35.04], [3.48, 6.3, 34.37], [1.08, 4.12, 34.36], [2.28, 1.95, 33.72], [3.49, 4.11, 33.05], [1.08, 6.3, 33.08], [4.6, 1.95, 32.39], [1.14, 4.12, 31.67], [3.41, 6.3, 31.68], [2.31, 1.98, 30.82], [1.07, 6.38, 30.4], [3.49, 4.1, 30.23], [0.01, 1.97, 29.58]], "relaxed_positions_A": [[2.3, 3.73, 7.67], [4.61, 5.04, 6.86], [4.61, 6.46, 9.28], [2.3, 1.58, 9.41], [2.31, 3.26, 11.67], [0.0, 4.9, 11.67], [0.0, 6.53, 13.98], [2.31, 1.63, 13.98], [2.31, 3.26, 16.28], [0.0, 4.9, 16.28], [0.0, 0.0, 18.59], [2.31, 1.63, 18.59], [2.31, 3.26, 20.9], [0.0, 4.9, 20.9], [0.0, 0.0, 23.21], [2.31, 1.63, 23.21], [2.43, 3.3, 25.46], [0.1, 4.92, 25.54], [4.01, 5.74, 28.14], [2.33, 1.63, 27.73], [3.27, 3.9, 41.19], [1.29, 0.03, 41.19], [4.59, 1.96, 40.69], [1.08, 4.17, 39.98], [3.49, 6.27, 39.98], [2.28, 1.96, 39.38], [1.2, 6.3, 38.55], [3.36, 4.14, 38.55], [4.59, 1.96, 37.91], [1.17, 4.12, 37.27], [3.4, 6.32, 37.26], [2.28, 1.96, 36.62], [3.43, 4.15, 35.84], [1.13, 6.3, 35.84], [4.59, 1.96, 35.09], [3.47, 6.3, 34.41], [1.09, 4.14, 34.4], [2.28, 1.96, 33.74], [3.51, 4.12, 33.08], [1.05, 6.32, 33.1], [4.59, 1.96, 32.4], [1.17, 4.14, 31.69], [3.38, 6.31, 31.71], [2.3, 1.98, 30.84], [1.01, 6.33, 30.36], [3.57, 4.12, 30.24], [-0.01, 1.94, 29.61]], "largest_force_eV_per_A": 0.037}, "run_times": ["structure search with the learned potential PET-MAD and D3 (47 atoms): 133 s on 16 vCPUs (Intel Xeon).", "r²SCAN+rVV10 potentials and edges of a bulk crystal in our DFT code (2 atoms): 4 s on 16 vCPUs (AMD EPYC).", "HSE06 band edges of a bulk crystal in our DFT code (2 atoms): 9 s on 16 vCPUs (AMD EPYC).", "r²SCAN+rVV10 relaxation of a slab in our DFT code, 7 runs (20 to 47 atoms): 17 to 173 s each on 16 vCPUs (AMD EPYC, Intel Xeon).", "r²SCAN+rVV10 single point of a slab in our DFT code, 7 runs (20 to 47 atoms): 23 to 153 s each on 16 vCPUs (AMD EPYC)."]}